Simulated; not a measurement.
{"material": "F-43m CdTe(100) on Aea2 Si₂CN₄(100)", "family": "junctions of semiconductors and insulators", "design": {"substrate": "Si2CN4", "film": "CdTe", "fit": 1}, "method": "One abrupt interface between two stoichiometric slabs in vacuum, at 0 K, with the film strained to the substrate. Indices are on the axes of each space group's standard setting. Each crystal was relaxed beforehand in r²SCAN+rVV10 in VASP. The learned potential PET-MAD ranked its faces and endings, and with D3 chose the arrangement, and but for magnetic metals and some other magnets set the film's thinning and inner displacements and each slab's far face, which DFT holds as they are. r²SCAN+rVV10 in our DFT code (PAW, 480 eV, dipole correction) relaxed up to 6 Å on each side of the interface, and the same atoms of each slab alone, for up to three pairs of endings. The values are those of the pair with the highest work of separation less the cost of its two cuts, which is the potential's less what the bare slabs gain in DFT. Band edges are those of the unstrained bulk crystals in HSE06, plus any spin–orbit shift from r²SCAN in VASP, lined up by the atoms' potentials in each slab's middle, and followed to the interface along any field there.", "check_against_measurements": {"summary": "The valence offsets were compared with published measurements on 103 pairs, whatever face was measured, and the conduction offsets on 40, many of them derived from measured gaps. They were 0.91 and 0.93 eV off (root mean square). Half of the valence offsets were within 0.38 eV, but 19 missed by over 1 eV, and the worst by 3.9 eV. Sorted afterwards, those with a face that is said to be made neutral by a partly filled plane, or with a warning of a field, did no better than predicting no change, and those with a gap of over 6 eV were about 1.2 eV off. The work and the dipole are unchecked. About a fifth of the library was added after this comparison: most of its magnets, ordered alloys and semimetals, every crystal of over 24 atoms, and those with Pr, Nd or a noble gas.", "properties": {"valence offset": {"bar": "missed, with a mean error in a change of 0.92 eV, against a bar of 0.35 and 1.76 for predicting no change", "least_change_taken_as_resolved": "0.95 eV"}, "conduction offset": {"bar": "missed, with a mean error in a change of 0.70 eV, against a bar of 0.35 and 1.42 for predicting no change", "least_change_taken_as_resolved": "0.95 eV"}}}, "known_limit": "Our DFT code often warns that a k-mesh, which is shifted off Γ, lacks the crystal's symmetry. For 107 bulk crystals with that warning, the HSE06 gaps were within 0.1 eV of VASP's. Its effect on the slabs is untested.", "warnings": ["Nothing tests how far the two crystals would react in time, or whether this interface could be grown. Other faces, endings or oxygen contents can give very different values."], "caution": "Some of these results are doubtful; see the notes after them.", "substrate": {"formula": "Si2CN4", "space_group": "Aea2", "lattice_lengths_A": [5.447, 13.937, 4.835], "face": "(100)", "cells_in_the_ending": 1, "outer_planes_before_relaxing": "SiN, CN₂ at 0.7 Å, SiN at 1.3 Å, SiN at 2.8 Å", "on_the_relaxed_bare_face": "each element's outermost atom lies at a depth of 0.0 Å for N, 0.4 Å for C and 0.5 Å for Si", "hse06_gap_eV": 5.77, "r2scan_rvv10_gap_without_spin_orbit_coupling_eV": 4.9, "spin_orbit_coupling_included": false, "bare_ionisation_energy_eV": 7.69, "bare_electron_affinity_eV": 1.92}, "film": {"formula": "CdTe", "space_group": "F-43m", "lattice_lengths_A": [6.527, 6.527, 6.527], "face": "(100)", "cells_in_the_ending": 2, "outer_planes_before_relaxing": "Cd, Te₂ at 1.6 Å", "on_the_relaxed_bare_face": "each element's outermost atom lies at a depth of 0.0 Å for Te and 0.0 Å for Cd", "note": "The lattice lengths are the unstrained crystal's, and the bare levels the strained film's.", "hse06_gap_eV": 1.29, "r2scan_rvv10_gap_without_spin_orbit_coupling_eV": 1.17, "spin_orbit_coupling_included": true, "bare_ionisation_energy_eV": 5.38, "bare_electron_affinity_eV": 4.09}, "fit": "6 cells of CdTe(100) on 4 of Si₂CN₄(100), with [011] along [001], in 134.8 Å² and 280 atoms; the film is strained by +4.8% and +0.7% in the plane and −3.8% along its normal", "values": {"valence_offset_eV": 1.39, "conduction_offset_eV": -3.09, "work_of_separation_J_per_m2": 0.45, "shortest_distance_across_A": 2.19, "interface_dipole_eV": -0.92, "alignment": "straddling (type I), with the lower conduction edge in CdTe and the higher valence edge in CdTe"}, "standard_errors": {}, "definitions": {"valence_offset_eV": "The film's valence edge less the substrate's.", "conduction_offset_eV": "The film's conduction edge less the substrate's.", "work_of_separation_J_per_m2": "The energy to part the interface into two relaxed slabs, with the film still strained.", "shortest_distance_across_A": "The shortest distance between an atom of the substrate and one of the film.", "interface_dipole_eV": "How far joining raises the film's levels against the substrate's, from where a common vacuum level puts them."}, "search": ["the learned potential PET-MAD, with D3's dispersion, relaxed 32 placings of 2 pairs of endings, and has a work of separation of 0.46 J/m² for this one", "Si₂CN₄ ends, before relaxing and in one cell of its face, in SiN, CN₂ at 0.7 Å, SiN at 1.3 Å, SiN at 2.8 Å", "CdTe(100) is made neutral by a partly filled outer plane, and ends, before relaxing and in 2 cells of its face, in Cd, Te₂ at 1.6 Å"], "other_endings": ["in the same DFT with CdTe ending in Te, Cd₂ at 1.6 Å, which ranks 0.52 J/m² behind: valence offset +0.90 eV, conduction offset −3.58 eV, dipole −0.55 eV and work of separation 0.17 J/m², with a bare ionisation energy of 6.24 eV for CdTe and Te–Si nearest across (its joined cell's furthest atom, of Te, moved 1.12 Å)"], "bonding": "shortest distance across 2.19 Å (Cd–N, the film's atom first); contacts within 1.17 times their covalent radii and 0.7 Å of both atoms' shortest: Cd–N 2.2 per nm² at 2.19–2.27 Å, Te–Si 2.2 per nm² at 2.66–2.69 Å", "structure": {"cell_A": [[9.67, 0.0, 0.0], [4.835, 13.937, 0.0], [0.0, 0.0, 51.84]], "symbols": "N Si N C N Si N N Si N C N Si N N Si N C N Si N N Si N C N Si N N Si N C N Si N N Si N C N Si N N Si N C N Si N N Si N C N Si N N Si N C N Si N N Si N C N Si N N Si N C N Si N N Si N C N Si N N Si N C N Si N N Si N C N Si N N Si N C N Si N N Si N C N Si N N Si N C N Si N N Si N C N Si N N Si N C N Si N N Si N C N Si N N Si N C N Si N N Si N C N Si N N Si N C N Si N N Si N C N Si N N Si N C N Si N N Si N C N Si N N Si N C N Si N N Si N C N Si N Cd Te Te Cd Cd Te Te Cd Cd Te Te Cd Cd Te Te Cd Cd Te Te Cd Cd Te Te Cd Cd Te Te Cd Cd Te Te Cd Cd Te Te Cd Cd Te Te Cd Cd Te Te Cd Cd Te Te Cd Cd Te Te Cd Cd Te Te Cd Cd Te Te Cd Cd Te Te Cd Cd Te Te Cd Cd Te Te Cd Cd Te Te Cd Cd Te Te Cd Cd Te Te Cd", "substrate_atoms": 196, "positions_from_the_learned_potential_A": [[4.1, 2.68, 6.51], [2.61, 2.33, 7.01], [1.89, 0.84, 6.94], [6.97, 13.57, 6.97], [4.68, 5.42, 7.0], [4.81, 3.79, 7.53], [1.66, 3.5, 7.8], [4.1, 3.74, 9.14], [2.42, 4.1, 9.26], [2.15, 5.76, 9.45], [9.45, 13.9, 9.75], [4.61, 1.13, 10.03], [4.84, 2.79, 10.37], [1.67, 3.19, 10.53], [4.1, 3.17, 11.88], [2.42, 2.82, 12.04], [2.14, 1.2, 12.42], [2.18, 0.0, 12.56], [4.56, 5.77, 12.7], [4.84, 4.15, 13.09], [1.68, 3.8, 13.24], [4.1, 3.8, 14.6], [2.42, 4.15, 14.76], [2.14, 5.77, 15.14], [4.59, 0.0, 15.29], [4.56, 1.2, 15.43], [4.84, 2.82, 15.81], [1.68, 3.17, 15.97], [4.1, 3.17, 17.33], [2.42, 2.82, 17.48], [2.14, 1.2, 17.87], [2.18, 0.0, 18.01], [4.56, 5.77, 18.15], [4.84, 4.15, 18.53], [1.68, 3.8, 18.69], [4.07, 3.78, 20.04], [2.39, 4.11, 20.22], [2.11, 5.73, 20.64], [4.67, 0.04, 20.73], [4.61, 1.2, 21.04], [4.81, 2.86, 21.29], [1.62, 3.11, 21.39], [4.0, 3.33, 22.75], [2.34, 2.92, 22.97], [2.24, 1.24, 23.35], [2.6, 0.1, 23.2], [4.36, 6.02, 23.65], [4.74, 4.38, 23.88], [1.64, 3.9, 24.11], [6.52, 9.65, 6.51], [5.03, 9.3, 7.01], [4.3, 7.8, 6.94], [4.55, 6.6, 6.97], [7.1, 12.39, 7.0], [7.23, 10.76, 7.53], [4.08, 10.46, 7.8], [6.52, 10.71, 9.14], [4.84, 11.07, 9.26], [4.56, 12.73, 9.45], [7.04, 6.93, 9.75], [7.02, 8.1, 10.03], [7.26, 9.76, 10.37], [4.09, 10.16, 10.53], [6.52, 10.14, 11.88], [4.84, 9.78, 12.04], [4.56, 8.16, 12.42], [4.59, 6.97, 12.56], [6.98, 12.74, 12.7], [7.26, 11.12, 13.09], [4.1, 10.77, 13.24], [6.52, 10.77, 14.6], [4.84, 11.12, 14.76], [4.56, 12.74, 15.14], [7.01, 6.97, 15.29], [6.98, 8.16, 15.43], [7.26, 9.78, 15.81], [4.1, 10.14, 15.97], [6.52, 10.14, 17.33], [4.84, 9.78, 17.48], [4.56, 8.16, 17.87], [4.59, 6.97, 18.01], [6.98, 12.74, 18.15], [7.26, 11.12, 18.53], [4.1, 10.77, 18.69], [6.54, 10.78, 20.07], [4.87, 11.17, 20.18], [4.61, 12.81, 20.54], [7.03, 7.05, 20.82], [7.0, 8.21, 21.12], [7.28, 9.87, 21.34], [4.17, 10.21, 21.43], [6.6, 10.39, 22.89], [4.92, 10.03, 23.02], [4.69, 8.4, 23.47], [4.56, 7.21, 23.55], [7.77, 12.88, 23.06], [7.7, 11.39, 23.86], [4.09, 11.16, 24.0], [8.94, 2.68, 6.51], [7.45, 2.33, 7.01], [6.72, 0.84, 6.94], [11.8, 13.57, 6.97], [9.52, 5.42, 7.0], [9.65, 3.79, 7.53], [6.5, 3.5, 7.8], [8.93, 3.74, 9.14], [7.25, 4.1, 9.26], [6.98, 5.76, 9.45], [14.29, 13.9, 9.75], [9.44, 1.13, 10.03], [9.67, 2.79, 10.37], [6.51, 3.19, 10.53], [8.93, 3.17, 11.88], [7.26, 2.82, 12.04], [6.98, 1.2, 12.42], [7.01, 0.0, 12.56], [9.4, 5.77, 12.7], [9.68, 4.15, 13.09], [6.52, 3.8, 13.24], [8.93, 3.8, 14.6], [7.26, 4.15, 14.76], [6.98, 5.77, 15.14], [9.43, 0.0, 15.29], [9.4, 1.2, 15.43], [9.68, 2.82, 15.81], [6.52, 3.17, 15.97], [8.93, 3.17, 17.33], [7.26, 2.82, 17.48], [6.98, 1.2, 17.87], [7.01, 0.0, 18.01], [9.4, 5.77, 18.15], [9.68, 4.15, 18.53], [6.52, 3.8, 18.69], [8.91, 3.82, 20.06], [7.24, 4.22, 20.19], [7.01, 5.88, 20.53], [9.38, 0.05, 20.78], [9.25, 1.21, 21.05], [9.6, 2.86, 21.32], [6.47, 3.27, 21.42], [8.83, 3.33, 22.83], [7.14, 3.08, 23.0], [6.92, 1.38, 23.41], [6.9, 0.21, 23.24], [9.25, 5.86, 23.91], [9.72, 4.22, 24.02], [6.36, 4.05, 24.1], [11.35, 9.65, 6.51], [9.86, 9.3, 7.01], [9.14, 7.8, 6.94], [9.38, 6.6, 6.97], [11.94, 12.39, 7.0], [12.07, 10.76, 7.53], [8.92, 10.46, 7.8], [11.35, 10.71, 9.14], [9.67, 11.07, 9.26], [9.4, 12.73, 9.45], [11.87, 6.93, 9.75], [11.86, 8.1, 10.03], [12.09, 9.76, 10.37], [8.92, 10.16, 10.53], [11.35, 10.14, 11.88], [9.68, 9.78, 12.04], [9.4, 8.16, 12.42], [9.43, 6.97, 12.56], [11.81, 12.74, 12.7], [12.09, 11.12, 13.09], [8.93, 10.77, 13.24], [11.35, 10.77, 14.6], [9.68, 11.12, 14.76], [9.4, 12.74, 15.14], [11.85, 6.97, 15.29], [11.81, 8.16, 15.43], [12.09, 9.78, 15.81], [8.93, 10.14, 15.97], [11.35, 10.14, 17.33], [9.68, 9.78, 17.48], [9.4, 8.16, 17.87], [9.43, 6.97, 18.01], [11.81, 12.74, 18.15], [12.09, 11.12, 18.53], [8.93, 10.77, 18.69], [11.37, 10.73, 20.04], [9.71, 11.15, 20.18], [9.53, 12.81, 20.45], [11.93, 6.92, 20.72], [12.03, 8.11, 20.82], [12.2, 9.73, 21.18], [8.97, 10.21, 21.42], [11.44, 10.15, 22.69], [9.77, 9.78, 22.89], [9.7, 8.09, 23.12], [9.49, 6.96, 23.5], [11.61, 12.93, 23.08], [12.28, 11.45, 23.35], [9.12, 10.58, 24.21], [7.68, 1.28, 45.33], [12.51, 12.58, 45.32], [7.68, 13.2, 45.3], [5.27, 8.24, 43.74], [5.26, 12.88, 43.74], [10.08, 1.27, 42.1], [5.27, 10.56, 42.1], [7.68, 10.56, 40.59], [12.51, 10.56, 40.59], [12.51, 12.88, 38.97], [7.68, 12.88, 38.97], [10.09, 12.88, 37.45], [5.26, 12.88, 37.45], [10.09, 1.27, 35.83], [5.26, 10.56, 35.83], [7.68, 10.56, 34.31], [12.51, 10.56, 34.31], [12.51, 12.88, 32.69], [7.68, 12.88, 32.69], [10.09, 12.88, 31.17], [5.26, 12.88, 31.17], [0.7, 1.24, 29.49], [4.96, 10.57, 29.63], [7.96, 1.19, 28.01], [3.06, 1.28, 27.76], [11.74, 12.96, 26.66], [7.2, 12.46, 26.28], [4.54, 12.28, 25.83], [2.84, 5.92, 45.33], [2.84, 3.29, 45.32], [7.68, 3.91, 45.3], [10.1, 12.88, 43.74], [5.26, 3.59, 43.74], [5.24, 5.92, 42.1], [5.27, 1.27, 42.1], [7.68, 1.27, 40.59], [2.84, 1.27, 40.59], [2.84, 3.59, 38.97], [7.68, 3.59, 38.97], [10.09, 3.59, 37.45], [5.26, 3.59, 37.45], [5.26, 5.91, 35.83], [5.26, 1.27, 35.83], [7.68, 1.27, 34.31], [2.84, 1.27, 34.31], [2.84, 3.59, 32.69], [7.68, 3.59, 32.69], [10.09, 3.59, 31.17], [5.26, 3.59, 31.17], [5.39, 5.91, 29.55], [5.36, 1.3, 29.49], [3.02, 6.21, 27.9], [8.0, 6.03, 28.11], [3.74, 3.8, 26.29], [9.14, 3.61, 26.56], [6.47, 3.73, 26.31], [7.68, 10.57, 45.33], [7.68, 7.94, 45.32], [12.51, 8.55, 45.3], [10.1, 3.59, 43.74], [10.09, 8.24, 43.74], [10.08, 10.56, 42.1], [10.11, 5.92, 42.1], [2.84, 5.91, 40.59], [7.68, 5.91, 40.59], [7.68, 8.24, 38.97], [12.51, 8.24, 38.97], [5.26, 8.24, 37.45], [10.09, 8.24, 37.45], [10.09, 10.56, 35.83], [10.09, 5.91, 35.83], [2.84, 5.91, 34.31], [7.68, 5.91, 34.31], [7.68, 8.24, 32.69], [12.51, 8.24, 32.69], [5.26, 8.24, 31.17], [10.09, 8.24, 31.17], [9.75, 10.55, 29.62], [10.35, 5.92, 29.61], [7.31, 10.22, 28.13], [12.18, 10.56, 28.15], [7.14, 8.02, 26.42], [12.25, 8.46, 26.31], [9.6, 9.06, 25.83]], "relaxed_positions_A": [[4.1, 2.68, 6.51], [2.61, 2.33, 7.01], [1.89, 0.84, 6.94], [6.97, 13.57, 6.97], [4.68, 5.42, 7.0], [4.81, 3.79, 7.53], [1.66, 3.5, 7.8], [4.1, 3.74, 9.14], [2.42, 4.1, 9.26], [2.15, 5.76, 9.45], [9.45, 13.9, 9.75], [4.61, 1.13, 10.03], [4.84, 2.79, 10.37], [1.67, 3.19, 10.53], [4.1, 3.17, 11.88], [2.42, 2.82, 12.04], [2.14, 1.2, 12.42], [2.18, 0.0, 12.56], [4.56, 5.77, 12.7], [4.84, 4.15, 13.09], [1.68, 3.8, 13.24], [4.1, 3.8, 14.6], [2.42, 4.15, 14.76], [2.14, 5.77, 15.14], [4.59, 0.0, 15.29], [4.56, 1.2, 15.43], [4.84, 2.82, 15.81], [1.68, 3.17, 15.97], [4.1, 3.17, 17.33], [2.42, 2.82, 17.48], [2.14, 1.2, 17.87], [2.18, 0.0, 18.01], [4.56, 5.77, 18.15], [4.84, 4.15, 18.53], [1.68, 3.8, 18.69], [4.07, 3.78, 20.04], [2.39, 4.11, 20.22], [2.11, 5.74, 20.63], [4.66, 0.04, 20.73], [4.61, 1.21, 21.03], [4.81, 2.87, 21.29], [1.62, 3.12, 21.39], [4.01, 3.32, 22.75], [2.34, 2.92, 22.97], [2.23, 1.24, 23.34], [2.61, 0.1, 23.19], [4.36, 6.02, 23.65], [4.74, 4.38, 23.88], [1.65, 3.89, 24.11], [6.52, 9.65, 6.51], [5.03, 9.3, 7.01], [4.3, 7.8, 6.94], [4.55, 6.6, 6.97], [7.1, 12.39, 7.0], [7.23, 10.76, 7.53], [4.08, 10.46, 7.8], [6.52, 10.71, 9.14], [4.84, 11.07, 9.26], [4.56, 12.73, 9.45], [7.04, 6.93, 9.75], [7.02, 8.1, 10.03], [7.26, 9.76, 10.37], [4.09, 10.16, 10.53], [6.52, 10.14, 11.88], [4.84, 9.78, 12.04], [4.56, 8.16, 12.42], [4.59, 6.97, 12.56], [6.98, 12.74, 12.7], [7.26, 11.12, 13.09], [4.1, 10.77, 13.24], [6.52, 10.77, 14.6], [4.84, 11.12, 14.76], [4.56, 12.74, 15.14], [7.01, 6.97, 15.29], [6.98, 8.16, 15.43], [7.26, 9.78, 15.81], [4.1, 10.14, 15.97], [6.52, 10.14, 17.33], [4.84, 9.78, 17.48], [4.56, 8.16, 17.87], [4.59, 6.97, 18.01], [6.98, 12.74, 18.15], [7.26, 11.12, 18.53], [4.1, 10.77, 18.69], [6.54, 10.79, 20.07], [4.87, 11.18, 20.18], [4.61, 12.82, 20.52], [7.02, 7.05, 20.82], [6.98, 8.22, 21.13], [7.27, 9.88, 21.35], [4.17, 10.23, 21.43], [6.59, 10.4, 22.89], [4.91, 10.04, 23.02], [4.68, 8.4, 23.45], [4.55, 7.21, 23.55], [7.8, 12.88, 23.05], [7.71, 11.39, 23.86], [4.08, 11.15, 24.02], [8.94, 2.68, 6.51], [7.45, 2.33, 7.01], [6.72, 0.84, 6.94], [11.8, 13.57, 6.97], [9.52, 5.42, 7.0], [9.65, 3.79, 7.53], [6.5, 3.5, 7.8], [8.93, 3.74, 9.14], [7.25, 4.1, 9.26], [6.98, 5.76, 9.45], [14.29, 13.9, 9.75], [9.44, 1.13, 10.03], [9.67, 2.79, 10.37], [6.51, 3.19, 10.53], [8.93, 3.17, 11.88], [7.26, 2.82, 12.04], [6.98, 1.2, 12.42], [7.01, 0.0, 12.56], [9.4, 5.77, 12.7], [9.68, 4.15, 13.09], [6.52, 3.8, 13.24], [8.93, 3.8, 14.6], [7.26, 4.15, 14.76], [6.98, 5.77, 15.14], [9.43, 0.0, 15.29], [9.4, 1.2, 15.43], [9.68, 2.82, 15.81], [6.52, 3.17, 15.97], [8.93, 3.17, 17.33], [7.26, 2.82, 17.48], [6.98, 1.2, 17.87], [7.01, 0.0, 18.01], [9.4, 5.77, 18.15], [9.68, 4.15, 18.53], [6.52, 3.8, 18.69], [8.91, 3.82, 20.06], [7.24, 4.23, 20.2], [7.01, 5.89, 20.51], [9.37, 0.06, 20.78], [9.23, 1.22, 21.06], [9.6, 2.87, 21.33], [6.48, 3.29, 21.43], [8.84, 3.34, 22.84], [7.15, 3.09, 23.01], [6.92, 1.4, 23.42], [6.9, 0.22, 23.25], [9.25, 5.86, 23.95], [9.73, 4.22, 24.04], [6.35, 4.04, 24.14], [11.35, 9.65, 6.51], [9.86, 9.3, 7.01], [9.14, 7.8, 6.94], [9.38, 6.6, 6.97], [11.94, 12.39, 7.0], [12.07, 10.76, 7.53], [8.92, 10.46, 7.8], [11.35, 10.71, 9.14], [9.67, 11.07, 9.26], [9.4, 12.73, 9.45], [11.87, 6.93, 9.75], [11.86, 8.1, 10.03], [12.09, 9.76, 10.37], [8.92, 10.16, 10.53], [11.35, 10.14, 11.88], [9.68, 9.78, 12.04], [9.4, 8.16, 12.42], [9.43, 6.97, 12.56], [11.81, 12.74, 12.7], [12.09, 11.12, 13.09], [8.93, 10.77, 13.24], [11.35, 10.77, 14.6], [9.68, 11.12, 14.76], [9.4, 12.74, 15.14], [11.85, 6.97, 15.29], [11.81, 8.16, 15.43], [12.09, 9.78, 15.81], [8.93, 10.14, 15.97], [11.35, 10.14, 17.33], [9.68, 9.78, 17.48], [9.4, 8.16, 17.87], [9.43, 6.97, 18.01], [11.81, 12.74, 18.15], [12.09, 11.12, 18.53], [8.93, 10.77, 18.69], [11.37, 10.73, 20.04], [9.7, 11.15, 20.19], [9.51, 12.81, 20.43], [11.93, 6.93, 20.73], [12.03, 8.12, 20.82], [12.2, 9.74, 21.19], [8.96, 10.21, 21.43], [11.44, 10.17, 22.69], [9.77, 9.77, 22.89], [9.69, 8.08, 23.12], [9.49, 6.96, 23.51], [11.64, 12.95, 23.07], [12.26, 11.46, 23.4], [9.13, 10.58, 24.22], [7.66, 1.27, 45.33], [12.5, 12.57, 45.32], [7.66, 13.19, 45.31], [5.25, 8.23, 43.75], [5.24, 12.88, 43.74], [10.06, 1.26, 42.1], [5.26, 10.55, 42.11], [7.66, 10.55, 40.59], [12.49, 10.55, 40.59], [12.49, 12.87, 38.97], [7.66, 12.87, 38.97], [10.08, 12.87, 37.45], [5.24, 12.87, 37.45], [10.08, 1.26, 35.83], [5.24, 10.55, 35.83], [7.66, 10.55, 34.31], [12.49, 10.55, 34.31], [12.49, 12.87, 32.7], [7.66, 12.87, 32.7], [10.08, 12.87, 31.18], [5.24, 12.87, 31.18], [0.66, 1.23, 29.49], [4.96, 10.56, 29.63], [7.91, 1.17, 28.04], [3.03, 1.31, 27.76], [11.73, 12.94, 26.62], [7.22, 12.44, 26.29], [4.57, 12.28, 25.83], [2.82, 5.91, 45.33], [2.83, 3.28, 45.32], [7.66, 3.9, 45.31], [10.09, 12.87, 43.75], [5.24, 3.58, 43.74], [5.23, 5.91, 42.1], [5.26, 1.26, 42.11], [7.66, 1.26, 40.59], [2.82, 1.26, 40.59], [2.82, 3.58, 38.97], [7.66, 3.58, 38.97], [10.08, 3.58, 37.45], [5.24, 3.58, 37.45], [5.24, 5.91, 35.83], [5.24, 1.26, 35.83], [7.66, 1.26, 34.31], [2.82, 1.26, 34.31], [2.82, 3.58, 32.7], [7.66, 3.58, 32.7], [10.08, 3.58, 31.18], [5.24, 3.58, 31.18], [5.39, 5.9, 29.55], [5.33, 1.28, 29.5], [3.0, 6.19, 27.92], [7.98, 6.0, 28.08], [3.73, 3.8, 26.31], [9.14, 3.57, 26.55], [6.47, 3.74, 26.34], [7.66, 10.56, 45.33], [7.66, 7.93, 45.32], [12.5, 8.54, 45.31], [10.09, 3.58, 43.75], [10.08, 8.23, 43.74], [10.06, 10.55, 42.1], [10.09, 5.91, 42.11], [2.82, 5.9, 40.59], [7.66, 5.9, 40.59], [7.66, 8.23, 38.97], [12.49, 8.23, 38.97], [5.24, 8.23, 37.45], [10.08, 8.23, 37.45], [10.08, 10.55, 35.83], [10.08, 5.91, 35.83], [2.82, 5.9, 34.31], [7.66, 5.9, 34.31], [7.66, 8.23, 32.7], [12.49, 8.23, 32.7], [5.24, 8.23, 31.18], [10.08, 8.23, 31.18], [9.75, 10.53, 29.61], [10.32, 5.91, 29.61], [7.3, 10.18, 28.12], [12.18, 10.54, 28.13], [7.12, 8.01, 26.39], [12.25, 8.43, 26.3], [9.6, 9.06, 25.84]], "largest_force_eV_per_A": 0.042}, "notes_on_the_results": {"warnings": ["CdTe's bare levels, and so the dipole, are those of its partly filled plane, and may be far from a real surface's. So may the line-up, where the crystals hardly bond.", "The joined cell has rearranged, moving an atom of Cd in CdTe by 1.9 Å, and another search could end elsewhere.", "Alone, the slab of CdTe has rearranged, moving an atom of Cd by 1.5 Å. Its bare levels are that slab's, and the work is measured against it."]}, "run_times": ["structure search with the learned potential PET-MAD and D3 (280 atoms): 1,121 s on 16 vCPUs (AMD EPYC).", "r²SCAN+rVV10 potentials and edges of a bulk crystal in our DFT code, 2 runs (2 to 14 atoms): 4 to 5 s each on 16 vCPUs (AMD EPYC).", "HSE06 band edges of a bulk crystal in our DFT code, 2 runs (2 to 14 atoms): 9 to 16 s each on 16 vCPUs (AMD EPYC).", "r²SCAN+rVV10 relaxation of a slab in our DFT code, 5 runs (84 to 280 atoms): 121 to 792 s each on 16 vCPUs (AMD EPYC, Intel Xeon).", "r²SCAN+rVV10 single point of a slab in our DFT code, 5 runs (84 to 280 atoms): 70 to 404 s each on 16 vCPUs (AMD EPYC)."]}